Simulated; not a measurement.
{"formula": "LaNi2GaGe", "space_group": "P4/nmm", "property": "orbital make-up of the electronic states", "method": {"name": "r²SCAN, with Löwdin's projections of the states", "program": "our DFT code", "known_error": "In our tests on 61 crystals, our DFT code and VASP agreed within 0.05 eV on a centre and 1 point on a share nine times in ten, but another choice of orbitals often changes a share by 10 to 60% of itself, and typically moves a centre by 0.1 eV, or by 0.3 for an early metal's d and 0.7 for a metal's p."}, "notes": ["Our DFT code projects the states on free atoms' orbitals, made orthogonal by Löwdin's method, and our own script averages over energy, so counts and shares are approximate.", "A shell's centre is the mean energy of the middle 80% of its filled states, over all its element's atoms, and its marks are the means around their 10% and 90% points. Its count includes its share of the bonds, so a formally empty shell has one too.", "Energies are from the Fermi level, and states are counted down to −12 eV, or −17 for La 5d, Ga 4s, Ga 4p, Ge 4s and Ge 4p. A shell may have gaps between its marks, so its centre is a mean and needn't be a level. Weight in a distant band can pull a mark far out, and the centre too.", "Densities of states are of both spins, and are converged to about 5%, except beside narrow peaks and in dips. Those at the Fermi level are averaged over about 0.1 eV, so beside a steep edge they take in its tail.", "The rest of the states lies in shells that aren't named, such as most elements' outer s, or in no orbital, as between the atoms. Most metals' empty p shells aren't projected on, so their neighbours' counts and shares take in part of that weight.", "The d shell of La is wide enough to take in part of the neighbours' states, so its weight in the filled states and at the Fermi level can be too high.", "The f shell of La is empty in the free atom, so its count is mixed in from other states, and its weight in the filled states and at the Fermi level depends much on the projection."], "values": {"filled_shells": {"La 5d": {"electrons_per_atom": 2.2, "centre_eV": -2.62, "lower_mark_eV": -7.7, "upper_mark_eV": -0.3}, "La 4f": {"electrons_per_atom": 0.2, "centre_eV": -1.74, "lower_mark_eV": -4.6, "upper_mark_eV": -0.2}, "Ni 3d": {"electrons_per_atom": 8.9, "centre_eV": -1.84, "lower_mark_eV": -3.1, "upper_mark_eV": -0.8}, "Ga 4s": {"electrons_per_atom": 1.2, "centre_eV": -6.39, "lower_mark_eV": -8.7, "upper_mark_eV": -2.5}, "Ga 4p": {"electrons_per_atom": 2.3, "centre_eV": -2.93, "lower_mark_eV": -8.5, "upper_mark_eV": -0.3}, "Ge 4s": {"electrons_per_atom": 1.4, "centre_eV": -8.97, "lower_mark_eV": -9.9, "upper_mark_eV": -5.5}, "Ge 4p": {"electrons_per_atom": 3.1, "centre_eV": -3.11, "lower_mark_eV": -5.5, "upper_mark_eV": -0.7}}, "states_at_the_fermi_level_per_eV_per_atom": 0.8, "mean_states_per_eV_per_atom_in_ranges_from_the_fermi_level": {"−1.5 to 0 eV": 0.92, "−0.3 to 0 eV": 0.93, "0 to 0.3 eV": 0.67, "0 to 1.5 eV": 0.44}, "shares_at_the_fermi_level_percent": {"Ni 3d": 38, "La 5d": 22, "Ga 4p": 15, "Ge 4p": 15, "La 4f": 2, "Ge 4s": 1, "Ga 4s": 1, "the rest": 6}, "states_at_the_fermi_level_per_eV_per_atom_of_its_element": {"La 5d": 0.87, "La 4f": 0.09, "Ni 3d": 0.77, "Ga 4s": 0.03, "Ga 4p": 0.59, "Ge 4s": 0.057, "Ge 4p": 0.59}}, "structure": {"origin_choice": 2, "cell": {"a": 4.185, "c": 9.808}, "sites": [["La", "2c", 0.25, 0.25, 0.2465], ["Ni", "2a", 0.75, 0.25, 0], ["Ni", "2c", 0.25, 0.25, 0.632], ["Ga", "2b", 0.75, 0.25, 0.5], ["Ge", "2c", 0.25, 0.25, 0.8773]], "relaxed_in": "r²SCAN", "starting_structure": "a guess, made by putting other elements into another crystal's structure, and relaxing or resizing it with learned potentials"}, "ground_state": {"method": "r²SCAN", "program": "our DFT code", "energy_above_hull_meV_per_atom": 0, "magnetic_order": "none"}, "notes_on_the_results": {"notes": ["Within 1.5 eV of the Fermi level the density of states, per eV and atom and averaged over about 0.1 eV, is highest (2.89) at the lower end of that range. Within 1.5 eV of the Fermi level it is lowest (0.29) at +1.45 eV."]}, "run_times": {"this_property": ["Our DFT code, r²SCAN single point with density of states (10 atoms, 324 k-points, 1,792-point k-mesh for the density of states): 22 s on 16 vCPUs (AMD EPYC)."]}}